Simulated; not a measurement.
{"formula": "FrInBr3", "space_group": "P-3", "property": "orbital make-up of the electronic states", "method": {"name": "r²SCAN+rVV10, with Löwdin's projections of the states", "program": "our DFT code", "known_error": "In our tests on 61 crystals, our DFT code and VASP agreed within 0.05 eV on a centre and 1 point on a share nine times in ten, but another choice of orbitals often changes a share by 10 to 60% of itself, and typically moves a centre by 0.1 eV, or by 0.3 for an early metal's d and 0.7 for a metal's p."}, "notes": ["Our DFT code projects the states on free atoms' orbitals, made orthogonal by Löwdin's method, and our own script averages over energy, so counts and shares are approximate.", "A shell's centre is the mean energy of the middle 80% of its filled states, over all its element's atoms, and its marks are the means around their 10% and 90% points. Its count includes its share of the bonds, so a formally empty shell has one too.", "Energies are from the valence-band top, and states are counted down to −17 eV. A shell may have gaps between its marks, so its centre is a mean and needn't be a level. Weight in a distant band can pull a mark far out, and the centre too.", "The shares of the highest filled and the lowest empty state are means over any states that are degenerate with them. Those within 0.3 eV can differ, since a flatter band nearby can outweigh that state.", "The rest of the states lies in shells that aren't named, such as most elements' outer s, or in no orbital, as between the atoms. Most metals' empty p shells aren't projected on, so their neighbours' counts and shares take in part of that weight.", "These states are calculated without spin–orbit coupling, which would split Br 4p and In 5p.", "The remaining notes are on the crystal's structure and ground state.", "Nearly all the compounds of Fr from which the hull is built are copies of like elements' compounds, so a missing competing phase is likelier than usual.", "The gap of a halide in r²SCAN+rVV10 is typically 25 to 35% too narrow, by our tests."], "structure": {"cell": {"a": 9.043, "c": 11.347}, "sites": [["Fr", "2c", 0, 0, 0.2039], ["Fr", "2d", "1/3", "2/3", 0.3718], ["In", "2d", "1/3", "2/3", 0.7517], ["In", "2d", "1/3", "2/3", 0.9938], ["Br", "6g", 0.0902, 0.4094, 0.107], ["Br", "6g", 0.1154, 0.3936, 0.6379]], "relaxed_in": "r²SCAN+rVV10", "starting_structure": "a guess, made by putting other elements into another crystal's structure, with its cell estimated from like compounds, by learned potentials and a fit to DFT's volumes"}, "values": {"filled_shells": {"In 5s": {"electrons_per_atom": 1.1, "centre_eV": -4.46, "lower_mark_eV": -9.8, "upper_mark_eV": -0.9}, "In 5p": {"electrons_per_atom": 1.5, "centre_eV": null, "lower_mark_eV": null, "upper_mark_eV": -0.6}, "Br 4p": {"electrons_per_atom": 5.5, "centre_eV": -1.36, "lower_mark_eV": -3.1, "upper_mark_eV": -0.6}}, "shares_within_0.3_eV_of_the_valence_band_top_percent": {"Br 4p": 67, "In 5p": 17, "In 5s": 13, "the rest": 3}, "shares_within_0.3_eV_of_the_conduction_band_bottom_percent": {"In 5s": 54, "Br 4p": 31, "In 5p": 2, "the rest": 13}, "shares_of_the_highest_filled_state_percent": {"Br 4p": 65, "In 5p": 19, "In 5s": 13, "the rest": 3}, "shares_of_the_lowest_empty_state_percent": {"In 5s": 49, "Br 4p": 26, "In 5p": 1, "the rest": 24}}, "ground_state": {"method": "r²SCAN+rVV10", "program": "our DFT code", "energy_above_hull_meV_per_atom": 15, "magnetic_order": "none"}, "notes_on_the_results": {"notes": ["Part of In 5p lies far down, among the s bands, which pull its lower mark down to −13.9 eV, and can pull its centre too, which comes out at −4.26 eV, so neither is given as a value.", "The remaining notes are on the crystal's structure and ground state.", "Another structure of this formula, one built by analogy with a form of CsInBr₃, in space group Fm-3m, lies 5 meV per atom below the crystal."]}, "run_times": {"this_property": ["Our DFT code, r²SCAN+rVV10 single point with density of states (20 atoms, 48 k-points, 245-point k-mesh for the density of states): 71 s on 16 vCPUs (Intel Xeon)."]}}